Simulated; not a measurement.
{"formula": "Gd3BS6", "space_group": "Cmc2_1", "property": "altermagnetism and spin splitting", "method": {"name": "r²SCAN", "program": "dft", "known_error": "Its classing of a given order agreed with a second analysis for all 137 antiferromagnets in our tests, so it is as sure as the calculated order and structure."}, "notes": ["These values belong to the calculated collinear order, which may well not be the real one, and another order would have others.", "The remaining notes are on the crystal's structure and ground state.", "The gap in r²SCAN is typically 20 to 30% too narrow, by our tests.", "r²SCAN can choose the wrong magnetic order, or give one to a crystal that really has none."], "caution": "Some of these results are doubtful; see the notes after them.", "values": {"is_altermagnet": false, "largest_spin_moment_within_a_sphere_μB": 6.96, "best_other_order_less_best_altermagnet_meV_per_magnetic_atom": -0.3}, "structure": {"cell": {"a": 10.679, "b": 13.131, "c": 6.307}, "sites": [["Gd", "4a", 0, 0.1029, 0], ["Gd", "8b", 0.1829, 0.398, 0.0885], ["B", "4a", 0, 0.3045, 0.6382], ["S", "4a", 0, 0.2917, 0.3291], ["S", "4a", 0, 0.4452, 0.7504], ["S", "8b", 0.1617, 0.0277, 0.296], ["S", "8b", 0.1477, 0.2438, 0.7704]], "relaxed_in": "r²SCAN", "starting_structure": "a guess, made by putting other elements into a known structure and scaling its cell"}, "ground_state": {"method": "r²SCAN", "program": "dft", "energy_above_hull_meV_per_atom": 43, "magnetic_order": "antiferromagnetic"}, "notes_on_the_results": {"notes": ["In the calculated order, spins are parallel out to 3.91 Å, and opposed in all of the Gd2–Gd2 pairs at 4.14 Å and in all of the Gd1–Gd1 pairs at 4.15 Å. An element's sites are numbered as they come in the structure. The real crystal's pattern can be another.", "It isn't an altermagnet, since a translation takes one spin's atoms to the other's, which makes the two spins' bands the same at every k-point. Of the orders that were searched, the best altermagnet lies within 0.5 meV per Gd of it, which is too close to rank. That compares the best order of each sort on the structure and k-points of the search's rougher runs, and so leaves out what each gains by relaxing."]}}